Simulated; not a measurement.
{"formula": "La3(SeO3)4F", "space_group": "P6_3mc", "property": "dielectric response", "method": {"name": "r²SCAN perturbation theory, at 0 K", "program": "dft", "known_error": "In our tests against measurements, in r²SCAN, electronic permittivities of main-group and closed-shell compounds were typically 4% too high (65 crystals), and static ones under 20 were 4% off (85, mostly measured at room temperature)."}, "notes": ["The indices and the reflectance, at normal incidence, hold well below the gap and above the vibrations, and the polarisability is by Clausius and Mossotti's relation. A single permittivity is a mean over directions, and the single index and the reflectance follow from the mean electronic permittivity. The principal indices are listed lowest first, and the birefringence is their spread.", "Tensors have x along a and y in the plane of a and b, and a Born tensor is that of the atom at its site's listed position, with a row for each direction of the field. An element's sites are numbered in the structure's order.", "The listed frequencies are harmonic, at Γ and transverse, with each degenerate set given once, and a negative one is imaginary. Stability away from Γ wasn't calculated.", "The static permittivity is for a cell that keeps its shape, so it leaves out any part from a piezoelectric strain.", "The remaining notes are on the crystal's structure and ground state.", "The gap in r²SCAN is typically 20 to 30% too narrow, by our tests."], "caution": "Some of these results are doubtful; see the notes after them.", "values": {"static_permittivity": 7.85, "electronic_permittivity": 2.96, "ionic_permittivity": 4.89, "refractive_index": 1.72, "principal_refractive_indices": [1.711, 1.726, 1.726], "birefringence": 0.014, "reflectance_below_the_gap": 0.07, "electronic_polarisability_Å3_per_formula_unit": 34.6, "static_permittivity_tensor": [[8.08, 0, 0], [0, 8.08, 0], [0, 0, 7.38]], "electronic_permittivity_tensor": [[2.98, 0, 0], [0, 2.98, 0], [0, 0, 2.93]], "born_charges_e": [{"site": "La", "mean": 4.16, "tensor": [[4.44, -0.57, 0.43], [-0.57, 3.78, -0.25], [0.46, -0.26, 4.28]]}, {"site": "Se1", "mean": 2.82, "tensor": [[3.38, 0, 0], [0, 3.38, 0], [0, 0, 1.71]]}, {"site": "Se2", "mean": 2.38, "tensor": [[1.87, 0.91, -0.06], [0.91, 2.92, 0.03], [-0.18, 0.11, 2.36]]}, {"site": "O1", "mean": -1.51, "tensor": [[-1.15, -0.29, -0.03], [-0.29, -1.49, 0.02], [-0.59, 0.34, -1.89]]}, {"site": "O2", "mean": -1.9, "tensor": [[-2.57, 1.06, 0.92], [1.06, -1.35, -0.53], [0.14, -0.08, -1.78]]}, {"site": "O3", "mean": -1.81, "tensor": [[-2.72, 1.14, -0.61], [0.32, -1.07, -0.02], [-0.65, 0.22, -1.65]]}, {"site": "F", "mean": -1.36, "tensor": [[-1.69, 0, 0], [0, -1.69, 0], [0, 0, -0.71]]}], "infrared_active_frequencies_cm-1": [76, 95, 116, 124, 131, 141, 152, 153, 165, 171, 183, 183, 196, 206, 219, 250, 309, 345, 346, 361, 427, 455, 460, 467, 674, 714, 726, 758, 809, 836, 857], "permittivity_that_each_adds": [0.07, 0.07, 0.19, 0.01, 0.11, 0.0, 0.53, 0.03, 0.38, 0.17, 1.16, 0.18, 0.3, 0.34, 0.01, 0.12, 0.12, 0.01, 0.11, 0.01, 0.2, 0.1, 0.04, 0.0, 0.33, 0.09, 0.11, 0.1, 0.01, 0.01, 0.01], "other_optical_frequencies_cm-1": [-14, 47, 63, 74, 87, 94, 100, 104, 105, 119, 120, 133, 140, 146, 147, 150, 151, 166, 166, 180, 194, 197, 199, 207, 220, 224, 231, 238, 313, 335, 362, 363, 404, 416, 424, 442, 455, 481, 677, 710, 713, 729, 757, 807, 810, 841, 843], "highest_polar_longitudinal_frequency_cm-1": 862}, "structure": {"cell": {"a": 10.752, "c": 7.313}, "sites": [["La", "6c", 0.4638, 0.5362, 0], ["Se", "2b", "1/3", "2/3", 0.4265], ["Se", "6c", 0.1567, 0.8433, 0.7675], ["O", "6c", 0.1818, 0.8182, 0.9912], ["O", "6c", 0.4157, 0.5843, 0.3222], ["O", "12d", 0.0841, 0.414, 0.6974], ["F", "2b", "1/3", "2/3", 0.9572]], "relaxed_in": "r²SCAN", "starting_structure": "a guess, made by putting other elements into another crystal's structure, and relaxing or resizing it with learned potentials"}, "ground_state": {"method": "r²SCAN", "program": "dft", "energy_above_hull_meV_per_atom": 0, "magnetic_order": "none"}, "notes_on_the_results": {"notes": ["Of the 4.89 that the ions add to the mean permittivity, 1.16 comes from the vibration at 183 cm⁻¹ (kinetic energy 63% O and 30% La) and 0.53 from that at 152 cm⁻¹ (37% O, 35% Se and 25% La).", "The lowest optical vibration's kinetic energy is 39% La, 37% Se and 24% O, and the highest one's 90% O.", "The lowest frequency is too near zero to tell whether the crystal would distort, since for such a vibration a real one under 20 cm⁻¹ can't be told from an imaginary one.", "By site, the lowest vibration's kinetic energy is 39% La, 37% Se2 and 16% O3."]}, "run_times": {"this_property": ["r²SCAN DFPT Γ-point phonons, permittivity and Born charges with their ground state (40 atoms, 36 k-points, further k-points of its own for the field's response): 2.9 min on 16 vCPUs (AMD EPYC)."]}}